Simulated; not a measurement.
{"material": "P-6m2 WN(10-10) on Fm-3m SrF₂(111)", "family": "metals on semiconductors and insulators", "design": {"substrate": "SrF2", "film": "WN", "fit": 1}, "method": "One abrupt interface between two stoichiometric slabs in vacuum, at 0 K, with the film strained to the substrate. Indices are on the axes of each space group's standard setting. Each crystal was relaxed beforehand in r²SCAN+rVV10 in VASP. The learned potential PET-MAD ranked its faces and endings, and with D3 chose the arrangement, and but for magnetic metals and some other magnets set the film's thinning and inner displacements and each slab's far face, which DFT holds as they are. r²SCAN+rVV10 in our DFT code (PAW, 480 eV, dipole correction) relaxed up to 6 Å on each side of the interface, and the same atoms of each slab alone, for up to three pairs of endings. The values are those of the pair with the highest work of separation less the cost of its two cuts, which is the potential's less what the bare slabs gain in DFT. Band edges are those of the unstrained bulk crystals in HSE06, plus any spin–orbit shift from r²SCAN in VASP, lined up by the atoms' potentials in each slab's middle, and followed to the interface along any field there.", "check_against_measurements": {"summary": "The barriers were compared with published measurements on 249 pairs, whatever face was measured and with a pair's two barriers related by its measured gap, and were 0.45 eV off for electrons and 0.53 for holes (root mean square), with the largest misses on wide gaps. Their differences between two substrates under one metal beat predicting none, though for electrons only narrowly without the gaps of over 5 eV, but those between two metals on one substrate didn't: they were 0.44 eV off against 0.38, though 70% of those measured at 0.2 eV or more had the right sign. The works were compared with those of 62 pairs, mostly from liquid drops on ceramics or glass and then raised by 28% (the median by which the solid metals' calculated surface energies exceed their liquids' measured surface tensions), and were 0.76 J/m² too high on average, most of all on nitrides, SiC and diamond, and their differences were worse than predicting none (1.04 against 0.54 J/m²). The dipole is unchecked. Where two metals' barriers were calculated to differ by 0.65 eV or more, the measured difference was typically a third of that, so a ranking of metals is the calculation's, and may not hold in real contacts. The 25 electron barriers that were calculated at 0.6 eV or less, with 1.5 eV or more for holes, were 0.5 eV too low on average. About a fifth of the library was added after this comparison: most of its magnets, ordered alloys and semimetals, every crystal of over 24 atoms, and those with Pr, Nd or a noble gas. Eleven electron barriers with those metals, seven of them Cr's, were then 0.77 eV off, or 0.43 without Cr on BN, which was 2.2 eV too low. Three more were stopped unfinished.", "properties": {"electron barrier": {"bar": "missed, with an error in a change of substrate of 0.63 eV, against a bar of 0.40 and 1.31 for predicting no change", "least_change_taken_as_resolved": "0.65 eV"}, "hole barrier": {"bar": "missed, with an error in a change of substrate of 0.80 eV, against a bar of 0.40 and 1.71 for predicting no change", "least_change_taken_as_resolved": "0.8 eV"}}, "failed": {"a barrier's change between two metals on one substrate": "an error of 0.44 eV, against a bar of 0.40 and 0.38 for predicting no change", "work of separation": "an error in a change of 1.04 J/m², against a bar of 0.45 and 0.54 for predicting no change"}}, "known_limit": "Against measurements of liquid metals on crystals with a gap, this method's works of separation did worse than predicting no change. They are those of ideal, clean faces, and can be many times the measured ones, above all on diamond, SiC and nitrides. Our DFT code often warns that a k-mesh, which is shifted off Γ, lacks the crystal's symmetry. For 107 bulk crystals with that warning, the HSE06 gaps were within 0.1 eV of VASP's. Its effect on the slabs is untested.", "warnings": ["Nothing tests how far the two crystals would react in time, or whether this interface could be grown. Other faces, endings or oxygen contents can give very different values."], "substrate": {"formula": "SrF2", "space_group": "Fm-3m", "lattice_lengths_A": [5.774, 5.774, 5.774], "face": "(111)", "cells_in_the_ending": 1, "outer_planes_before_relaxing": "F, Sr at 0.8 Å, F at 1.7 Å", "on_the_relaxed_bare_face": "each element's outermost atom lies at a depth of 0.0 Å for F and 0.8 Å for Sr", "hse06_gap_eV": 9.07, "r2scan_rvv10_gap_without_spin_orbit_coupling_eV": 7.5, "spin_orbit_coupling_included": true, "bare_ionisation_energy_eV": 9.4, "bare_electron_affinity_eV": 0.33}, "film": {"formula": "WN", "space_group": "P-6m2", "lattice_lengths_A": [2.845, 2.845, 2.888], "face": "(10-10)", "cells_in_the_ending": 1, "outer_planes_before_relaxing": "N, W at 0.8 Å, N at 2.5 Å", "on_the_relaxed_bare_face": "each element's outermost atom lies at a depth of 0.0 Å for N and 0.7 Å for W", "note": "The lattice lengths are the unstrained crystal's, and the bare levels the strained film's.", "bare_work_function_eV": 5.1}, "fit": "5 cells of WN(10-10) on 3 of SrF₂(111), with [1-21-3] along [10-1], in 43.3 Å² and 104 atoms; the film is strained by +4.8% and +0.6% in the plane and −1.7% along its normal", "values": {"electron_barrier_eV": 3.41, "hole_barrier_eV": 5.66, "work_of_separation_J_per_m2": 0.62, "shortest_distance_across_A": 2.11, "interface_dipole_eV": 1.36}, "standard_errors": {}, "definitions": {"electron_barrier_eV": "The substrate's conduction edge less the Fermi level.", "hole_barrier_eV": "The Fermi level less the substrate's valence edge.", "work_of_separation_J_per_m2": "The energy to part the interface into two relaxed slabs, with the film still strained.", "shortest_distance_across_A": "The shortest distance between an atom of the substrate and one of the film.", "interface_dipole_eV": "How far joining raises the film's levels against the substrate's, from where a common vacuum level puts them."}, "search": ["the learned potential PET-MAD, with D3's dispersion, relaxed 32 placings, and has a work of separation of 0.48 J/m² for this one", "SrF₂ ends, before relaxing and in one cell of its face, in F, Sr at 0.8 Å, F at 1.7 Å", "WN ends, before relaxing and in one cell of its face, in N, W at 0.8 Å, N at 2.5 Å"], "other_endings": [], "bonding": "shortest distance across 2.11 Å (W–F, the film's atom first); contacts within 1.17 times their covalent radii and 0.7 Å of both atoms' shortest: W–F 4.6 per nm² at 2.11–2.20 Å, N–Sr 6.9 per nm² at 2.81–3.05 Å, W–Sr 4.6 per nm² at 3.52–3.53 Å", "structure": {"cell_A": [[4.083, 0.0, 0.0], [-2.041, 10.607, 0.0], [0.0, 0.0, 44.8]], "symbols": "F Sr F F Sr F F Sr F F Sr F F Sr F F Sr F F Sr F F Sr F F Sr F F Sr F F Sr F F Sr F F Sr F F Sr F F Sr F F Sr F F Sr F F Sr F W N W N W N W N W N W N W N W N W N W N W N W N W N W N W N W N W N W N W N W N W N W N W N W N W N", "substrate_atoms": 54, "positions_from_the_learned_potential_A": [[0.0, 0.0, 7.18], [2.04, 1.18, 8.0], [0.0, 2.36, 8.83], [2.04, 1.18, 10.47], [-0.0, 2.36, 11.31], [0.0, 0.0, 12.15], [0.0, 2.36, 13.82], [0.0, 0.0, 14.65], [2.04, 1.18, 15.48], [0.0, 0.0, 17.15], [2.04, 1.18, 17.98], [0.0, 2.36, 18.82], [2.04, 1.18, 20.48], [0.0, 2.38, 21.32], [2.04, 10.6, 22.22], [0.01, 2.62, 23.81], [-0.0, 0.08, 24.65], [2.04, 1.23, 24.75], [2.05, 3.54, 7.18], [0.0, 4.71, 8.0], [2.05, 5.89, 8.83], [0.0, 4.72, 10.47], [2.04, 5.89, 11.31], [2.04, 3.54, 12.15], [2.04, 5.89, 13.82], [2.04, 3.54, 14.65], [0.0, 4.71, 15.48], [2.04, 3.54, 17.15], [0.0, 4.71, 17.98], [2.04, 5.89, 18.82], [0.0, 4.71, 20.48], [2.04, 5.88, 21.26], [2.04, 3.55, 22.13], [2.04, 5.85, 23.72], [2.05, 3.59, 24.66], [-0.0, 4.86, 25.75], [0.0, 7.07, 7.18], [2.04, 8.25, 8.0], [0.0, 9.43, 8.83], [2.04, 8.25, 10.47], [-0.0, 9.43, 11.31], [-0.0, 7.07, 12.15], [0.0, 9.43, 13.82], [-0.0, 7.07, 14.65], [2.04, 8.25, 15.48], [-0.0, 7.07, 17.15], [2.04, 8.25, 17.98], [0.0, 9.43, 18.82], [2.04, 8.25, 20.48], [-0.0, 9.43, 21.31], [-0.0, 7.07, 22.12], [-0.0, 9.27, 23.96], [-0.0, 6.97, 24.58], [2.04, 7.35, 25.86], [2.03, 2.92, 37.62], [-0.01, 2.92, 36.96], [3.05, 3.98, 35.33], [1.01, 3.98, 34.49], [2.03, 2.92, 32.89], [-0.01, 2.92, 32.08], [3.03, 3.99, 30.45], [0.96, 4.03, 29.69], [2.03, 2.89, 28.11], [-0.01, 2.81, 27.41], [2.03, 7.17, 37.62], [-0.01, 7.16, 36.96], [-1.03, 8.22, 35.33], [1.01, 8.22, 34.49], [2.03, 7.16, 32.89], [-0.01, 7.16, 32.08], [-1.01, 8.21, 30.44], [1.06, 8.17, 29.67], [2.05, 7.17, 27.95], [-0.0, 7.23, 27.38], [-0.01, 5.04, 37.62], [2.03, 5.04, 36.96], [1.01, 6.1, 35.33], [-1.03, 6.1, 34.49], [-0.01, 5.04, 32.89], [2.03, 5.04, 32.08], [1.01, 6.1, 30.42], [-1.03, 6.1, 29.64], [-0.02, 5.01, 27.94], [2.04, 4.93, 27.39], [-0.01, 0.8, 37.62], [2.03, 0.8, 36.96], [1.01, 1.86, 35.33], [3.05, 1.86, 34.49], [-0.01, 0.8, 32.89], [2.03, 0.8, 32.08], [1.01, 1.86, 30.5], [3.04, 1.86, 29.76], [0.0, 0.81, 28.14], [2.04, 0.78, 27.47], [-0.01, 9.29, 37.62], [2.03, 9.28, 36.96], [1.01, 10.35, 35.33], [-1.03, 10.34, 34.49], [-0.01, 9.28, 32.89], [2.03, 9.28, 32.08], [1.01, 10.33, 30.49], [-1.01, 10.32, 29.76], [0.01, 9.31, 28.09], [2.04, 9.43, 27.39]], "relaxed_positions_A": [[0.0, 0.0, 7.18], [2.04, 1.18, 8.0], [0.0, 2.36, 8.83], [2.04, 1.18, 10.47], [-0.0, 2.36, 11.31], [0.0, 0.0, 12.15], [0.0, 2.36, 13.82], [0.0, 0.0, 14.65], [2.04, 1.18, 15.48], [0.0, 0.0, 17.15], [2.04, 1.18, 17.98], [0.0, 2.36, 18.82], [2.04, 1.18, 20.48], [0.0, 2.37, 21.35], [2.04, 10.59, 22.21], [0.0, 2.66, 23.8], [0.0, 0.07, 24.65], [2.04, 1.21, 24.6], [2.05, 3.54, 7.18], [0.0, 4.71, 8.0], [2.05, 5.89, 8.83], [0.0, 4.72, 10.47], [2.04, 5.89, 11.31], [2.04, 3.54, 12.15], [2.04, 5.89, 13.82], [2.04, 3.54, 14.65], [0.0, 4.71, 15.48], [2.04, 3.54, 17.15], [0.0, 4.71, 17.98], [2.04, 5.89, 18.82], [0.0, 4.71, 20.48], [2.04, 5.87, 21.27], [2.04, 3.55, 22.11], [2.04, 5.84, 23.72], [2.04, 3.57, 24.66], [-0.0, 4.85, 25.73], [0.0, 7.07, 7.18], [2.04, 8.25, 8.0], [0.0, 9.43, 8.83], [2.04, 8.25, 10.47], [-0.0, 9.43, 11.31], [0.0, 7.07, 12.15], [0.0, 9.43, 13.82], [0.0, 7.07, 14.65], [2.04, 8.25, 15.48], [0.0, 7.07, 17.15], [2.04, 8.25, 17.98], [0.0, 9.43, 18.82], [2.04, 8.25, 20.48], [-0.0, 9.43, 21.33], [0.0, 7.06, 22.11], [-0.0, 9.25, 23.93], [0.0, 6.96, 24.57], [2.04, 7.38, 25.84], [2.03, 2.91, 37.6], [-0.01, 2.91, 36.94], [3.06, 3.97, 35.31], [1.01, 3.97, 34.47], [2.03, 2.91, 32.86], [-0.01, 2.91, 32.06], [2.97, 3.94, 30.39], [0.88, 4.1, 29.62], [2.02, 2.88, 28.12], [-0.01, 2.78, 27.36], [2.03, 7.16, 37.6], [-0.01, 7.15, 36.94], [-1.03, 8.22, 35.31], [1.01, 8.21, 34.47], [2.03, 7.15, 32.86], [-0.01, 7.15, 32.06], [-0.95, 8.23, 30.35], [1.15, 8.06, 29.58], [2.06, 7.07, 27.93], [0.01, 7.15, 27.37], [-0.01, 5.04, 37.6], [2.03, 5.03, 36.94], [1.02, 6.1, 35.31], [-1.03, 6.09, 34.47], [-0.01, 5.03, 32.86], [2.03, 5.03, 32.06], [1.02, 6.09, 30.42], [-1.03, 6.07, 29.64], [-0.03, 5.04, 27.92], [2.03, 4.98, 27.37], [-0.01, 0.79, 37.6], [2.03, 0.79, 36.94], [1.02, 1.85, 35.31], [3.06, 1.85, 34.47], [-0.01, 0.79, 32.86], [2.03, 0.79, 32.06], [1.06, 1.89, 30.47], [3.09, 1.8, 29.75], [-0.01, 0.81, 28.1], [2.04, 0.79, 27.4], [-0.01, 9.28, 37.6], [2.03, 9.27, 36.94], [1.02, 10.34, 35.31], [-1.03, 10.34, 34.47], [-0.01, 9.28, 32.86], [2.03, 9.27, 32.06], [0.96, 10.29, 30.46], [-1.07, 10.37, 29.73], [0.02, 9.32, 28.07], [2.03, 9.51, 27.31]], "largest_force_eV_per_A": 0.04}, "run_times": ["structure search with the learned potential PET-MAD and D3 (104 atoms): 158 s on 16 vCPUs (AMD EPYC).", "r²SCAN+rVV10 potentials and edges of a bulk crystal in our DFT code (3 atoms): 8 s on 16 vCPUs (Intel Xeon).", "HSE06 band edges of a bulk crystal in our DFT code (3 atoms): 9 s on 16 vCPUs (Intel Xeon).", "r²SCAN+rVV10 relaxation of a slab in our DFT code, 3 runs (50 to 104 atoms): 56 to 488 s each on 16 vCPUs (Intel Xeon).", "r²SCAN+rVV10 single point of a slab in our DFT code, 3 runs (50 to 104 atoms): 55 to 259 s each on 16 vCPUs (Intel Xeon)."]}